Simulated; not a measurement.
{"formula": "Ca2GeAs2", "space_group": "P2_1/c", "property": "effective masses", "method": {"name": "r²SCAN without spin–orbit coupling or phonons, as the bare bands' conductivity masses, averaged over each edge's carriers at 300 K", "program": "The DFT code and BoltzTraP2 26.3.1", "known_error": "In our tests against HSE06 with spin–orbit coupling, r²SCAN's mean masses were 8% off for the electrons of 12 semiconductors and 13% off for the holes of nine, which were mostly too light."}, "notes": ["A carrier's mass is the harmonic mean over directions.", "The distance to the next band is the least at one k-point, among the states within 0.1 eV of the edge.", "Spin–orbit coupling splits a degenerate valence top, and can make the holes' density-of-states mass lighter.", "Coordinates of k are in the reciprocal axes of the conventional cell."], "structure": {"cell": {"a": 8.102, "b": 8.812, "c": 7.094, "beta": 105.52}, "sites": [["Ca", "4e", 0.0015, 0.1313, 0.2509], ["Ca", "4e", 0.4675, 0.1637, 0.102], ["Ge", "4e", 0.3556, 0.5487, 0.9862], ["As", "4e", 0.2246, 0.1122, 0.6765], ["As", "4e", 0.2423, 0.6171, 0.6512]], "relaxed_in": "r²SCAN", "starting_structure": "a guess, made by putting other elements into another crystal's structure, and relaxing or resizing it with learned potentials"}, "values": {"electron_mass_mₑ": 0.48, "electron_masses_by_direction_mₑ": {"at 9° from c": 0.25, "along b": 0.54, "at 9° from the normal to the bc plane": 2.2}, "electron_density_of_states_mass_mₑ": 1.1, "effective_density_of_conduction_states_at_300_K_per_cm3": 2.7e+19, "conduction_bottom_at": "near k = (0.12, 0, 0.37)", "distance_to_the_next_conduction_band_eV": 0.27, "hole_mass_mₑ": 1.7, "hole_masses_by_direction_mₑ": {"at 4° from the normal to the ab plane": 0.96, "at 4° from a": 2.1, "along b": 3.3}, "hole_density_of_states_mass_mₑ": 3.1, "effective_density_of_valence_states_at_300_K_per_cm3": 1.4e+20, "valence_top_at": "zone-boundary point k = (0, 0.5, 0)", "distance_to_the_next_valence_band_eV": 0.0}, "ground_state": {"method": "r²SCAN", "program": "dft", "energy_above_hull_meV_per_atom": 56, "magnetic_order": "none"}, "notes_on_the_results": {"notes": ["Two bands meet at the valence top, to within 5 meV.", "The remaining notes are on the crystal's structure and ground state.", "At its size, the gap in r²SCAN is typically 20 to 40% too narrow, by our tests, and can be under half the real one."]}, "run_times": {"this_property": ["r²SCAN single point with band energies, 6 runs (20 atoms, 48 k-points): from 18 s (bands at 40 k-points) to 53 s (bands at 320 k-points) on 16 vCPUs (AMD EPYC), summing to 4.0 min.", "r²SCAN single point with band energies (20 atoms, 48 k-points, bands at 2 k-points): 36 s on 4 vCPUs (AMD EPYC).", "BoltzTraP2, band interpolation and Boltzmann transport (20 atoms, 4 bands, 769 irreducible k-points): 23 s on 4 vCPUs (AMD EPYC).", "Together these used 68 vCPU-minutes."]}}